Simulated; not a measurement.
{"property": "ideal tensile strength", "host": "ZrO2", "host_structure": "polar orthorhombic", "load": "tension along [0 0 1]", "series": ["Ideal strengths of polar orthorhombic ZrO2", "The ideal strength of polar orthorhombic crystals in tension along [0 0 1]"], "definition": "The crystal is stretched along [0 0 1], which is z, with its atoms and the other five stresses relaxed. The x axis is along [1 0 0]. The ideal strength is the first peak of the true stress against the engineering strain, along a path that keeps the cell's periodicity and the symmetry that the load leaves. It is an upper bound for a crystal with no defects, and real ones usually fail far below it.", "method": "r²SCAN, PBEsol and RPBE each relaxed the crystal and followed its own path, in VASP 6.6.1 (a patched build), in a cell of 12 atoms with 128 k-points and Gaussian smearing of 0.07 eV. All values are from plane waves to 600 eV and the PAW datasets Zr_sv_GW and O_GW_new. Stresses were corrected for the basis's Pulay stress. An optimiser of ours relaxed whatever the load's symmetry leaves free, until what was left should change the stress by about 1% or 0.02 GPa, though a point, even the peak, can be some 6% high where the crystal is about to give way. The highest point was then nudged, within that symmetry, and relaxed again more tightly. A fall of under 2% or 0.03 GPa isn't counted as a peak. The peak is the highest calculated point, so its strain can be off by half a step, and its stress can be about 2% low. HSE06 is a single point at r²SCAN's peak, on 27 k-points. Its stress is the slope of its energy along that path, with r²SCAN's change to the finer mesh added, so it only estimates its own peak. The runs had no spin. r²SCAN's path was tested near its highest stress, and further back if it was unstable there. The test took the phonons by finite displacements (Phonopy), at the 2 wavevectors of a supercell of 24 atoms with 27 k-points, and long waves in every direction from the elastic constants under that stress. It misses instabilities at other wavevectors, and any that has healed by that strain. Wavevectors are in the conventional cell's reciprocal vectors. Gaps are those on the k-mesh. There is no spin–orbit coupling, zero-point motion or temperature.", "known_errors": "On the cases calculated so far, the main method missed its check against published measurements, most of them taken from abstracts or at second hand: the limit in tension should be at least the strength of the best whiskers, nanowires and sheets, and was 2.4 times that at the median of 31 axes. But it was over 10% below in 5, mostly fcc metals along [1 1 0], whose measurements are themselves doubtful. Over all, the order was right in 84% of the pairs whose measurements differ by over 30%. In a sample of cases, a finer k-mesh with less smearing moved most peaks by under 1%, but several metals' by up to 7%. Where a curve pauses, the mesh can also decide whether that pause counts as the first peak, and so change the value severalfold. Single points in a second code, our DFT code, on the same structures gave most peak stresses within 2%, and all over 1 GPa within 6%. Where PBEsol's peak was estimated in the same way as HSE06's, as a test, it missed that functional's own by 1% at the median, but by over 10% in a few cases.", "doubts": ["Some of these results are doubtful; see the notes after them."], "peak_stress_GPa": {"r2SCAN": 21.4, "PBEsol": 21.4, "RPBE": 12.1, "HSE06": 22.8}, "agreement": "The methods span 10.7 GPa, or 55% of their mean size.", "strain_at_the_peak_percent": {"r2SCAN": 7.9, "PBEsol": 8.3, "RPBE": 4.4}, "how_the_path_ends": {"r2SCAN and PBEsol": "The stress passes through a smooth peak.", "RPBE": "The stress falls steeply or the crystal gives way between the peak and a strain of 4.7%."}, "earlier_instability": "In r²SCAN no tested phonon or long wave is clearly unstable at a strain of 7.5%, where the stress is 99% of its highest.", "peak_stress_over_modulus_under_this_load_r2SCAN": 0.065, "unstrained_crystal": {"space_group": "Pca2_1 (29)", "conventional_cell_to_which_the_indices_refer": {"r2SCAN": {"a_ang": 5.286, "b_ang": 5.073, "c_ang": 5.098}, "PBEsol": {"a_ang": 5.258, "b_ang": 5.052, "c_ang": 5.072}, "RPBE": {"a_ang": 5.388, "b_ang": 5.129, "c_ang": 5.166}}, "modulus_under_this_load_from_the_elastic_constants_r2SCAN_GPa": 328, "the_same_from_a_parabola_through_the_path's_first_three_points_r2SCAN_GPa": 327, "structure_r2SCAN": {"cell_ang": [[5.286, 0.0, 0.0], [0.0, 5.073, 0.0], [0.0, 0.0, 5.098]], "atoms_ang": ["Zr 0.162 1.352 1.270", "Zr 5.124 3.721 3.819", "Zr 2.805 3.721 1.270", "Zr 2.481 1.352 3.819", "O 1.934 0.344 0.549", "O 3.352 4.728 3.098", "O 4.577 4.728 0.549", "O 0.709 0.344 3.098", "O 1.214 2.721 0.001", "O 4.072 2.352 2.551", "O 3.857 2.352 0.001", "O 1.429 2.721 2.551"]}}, "path_r2SCAN": {"columns": ["strain_percent", "stress_GPa", "energy_meV_per_atom", "volume_change_percent", "strain_along_x_percent", "strain_along_y_percent", "the_Zr–O_bond_that_stretches_most_ang", "gap_eV"], "rows": ["0.0 | 0.01 | 0.0 | 0.0 | 0.0 | 0.0 | 2.158 | 4.39", "1.0 | 3.29 | 1.2 | 0.5 | -0.2 | -0.3 | 2.165 | 4.35", "2.5 | 8.24 | 7.3 | 1.4 | -0.4 | -0.7 | 2.183 | 4.28", "5.0 | 15.9 | 28.5 | 2.7 | -0.8 | -1.5 | 2.232 | 4.09", "6.2 | 18.9 | 43.6 | 3.3 | -0.9 | -2.0 | 2.279 | 3.98", "7.5 | 21.3 | 61.0 | 3.8 | -0.9 | -2.5 | 2.332 | 3.85", "7.9 | 21.4 | 66.8 | 3.9 | -1.0 | -2.7 | 2.368 | 3.8", "8.8 | 20.8 | 79.2 | 4.1 | -0.9 | -3.4 | 2.458 | 3.77", "10.0 | 16.2 | 95.2 | 3.9 | -0.5 | -5.0 | 2.674 | 4.07"]}, "tests_of_stability_r2SCAN": {"columns": ["strain_percent", "lowest_phonon", "stiffness_of_the_softest_long_wave_GPa"], "rows": ["7.5 | 3.12 THz at Γ | 42.5"]}, "path_PBEsol_strain_percent_and_stress_GPa": "0.0 0.01; 1.0 3.13; 2.5 7.84; 5.0 15.3; 6.2 18.4; 7.5 20.8; 8.3 21.4; 8.8 21.2; 9.1 20.9; 9.4 20.5; 10.0 17.8", "path_RPBE_strain_percent_and_stress_GPa": "0.0 0.0; 1.0 3.02; 2.5 7.43; 3.8 10.8; 4.4 12.1", "at_the_highest_stress_r2SCAN": {"space_group": "Pca2_1 (29)", "stresses_xx_yy_zz_yz_xz_xy_GPa_tension_positive": [0.0, -0.02, 21.4, 0.0, 0.0, 0.0], "bonds_in_the_cell_with_their_lengths_unstrained_and_here_ang": ["4 Zr–O: 2.16 to 2.37", "4 O–O: 2.56 to 2.76", "4 Zr–O: 2.14 to 2.19", "4 Zr–O: 2.13 to 2.16", "4 Zr–O: 2.26 to 2.27", "4 Zr–O: 2.27 to 2.28", "4 Zr–O: 2.04 to 2.02", "4 Zr–O: 2.16 to 2.11"], "structure": {"cell_ang": [[5.234, 0.0, 0.0], [0.0, 4.934, 0.0], [0.0, 0.0, 5.501]], "atoms_ang": ["Zr 0.176 1.340 1.335", "Zr 5.058 3.594 4.086", "Zr 2.792 3.594 1.335", "Zr 2.441 1.340 4.086", "O 1.922 0.354 0.675", "O 3.311 4.580 3.425", "O 4.539 4.580 0.675", "O 0.695 0.354 3.425", "O 1.221 2.675 -0.046", "O 4.012 2.259 2.705", "O 3.838 2.259 -0.046", "O 1.395 2.675 2.705"]}}, "gaps_there_on_HSE06's_mesh_eV": {"HSE06": 5.13, "r2SCAN": 4.04}, "notes_on_the_results": {"doubts": ["The functionals peak at very different strains, so they may not fail in the same way."]}, "run_times": ["r²SCAN relaxation of the crystal, in VASP (12 atoms): 306 s on 32 vCPUs (AMD EPYC).", "r²SCAN relaxations along the path, in VASP (12 atoms): 1,285 s on 32 vCPUs (AMD EPYC).", "HSE06 single point at the peak, in VASP (12 atoms): 519 s on 32 vCPUs (Intel Xeon).", "r²SCAN single point at the peak, in VASP (12 atoms): 29 s on 32 vCPUs (AMD EPYC).", "r²SCAN phonons and stiffness of the unstrained crystal, in VASP (24 atoms): 2,565 s on 32 vCPUs (AMD EPYC).", "r²SCAN phonons and stiffness of the strained crystal, in VASP (24 atoms): 2,292 s on 32 vCPUs (AMD EPYC).", "PBEsol relaxation of the crystal, in VASP (12 atoms): 161 s on 32 vCPUs (AMD EPYC).", "PBEsol relaxations along the path, in VASP (12 atoms): 520 s on 32 vCPUs (AMD EPYC).", "RPBE relaxation of the crystal, in VASP (12 atoms): 221 s on 32 vCPUs (AMD EPYC).", "RPBE relaxations along the path, in VASP, 2 runs (12 atoms): 87 to 1,510 s each on 32 vCPUs (AMD EPYC, Intel Xeon)."]}